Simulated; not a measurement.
{"subject": "Segregation of Pd to the Σ17 (530)[001] symmetric tilt boundary of Mo (bcc)", "series": ["Guests at the Σ17 (530)[001] symmetric tilt boundary of Mo (bcc), in which the guest changes", "Pd at the grain boundaries of Mo (bcc), in which the boundary changes", "Pd at the Σ17 (530)[001] symmetric tilt boundary of bcc metals, in which the host changes"], "method": "Plane-wave PAW r²SCAN, at a cutoff of 450 eV, with no spin–orbit coupling, zero-point energy or entropy. The periodic cell has 144 sites and one guest for every 0.87 nm² of the boundary, 9.5 Å from its images. Its size is fixed, and its second boundary, whose atoms are held, is 13.2 Å away. The learned potential PET-MAD proposed forms at the boundary from 22 starts. r²SCAN relaxed 6 of those forms, mostly the likeliest to be lowest. The perfect crystal, in a cell of 128 sites, was searched likewise. The starts had the guest both on sites and in holes, and an atom that it replaces goes to the perfect crystal. A guest beside a vacancy wasn't tried, and a large one may lie lower there. Relaxations ran to 0.015 eV/Å, looser than the program's default, on 4 k-points with a Gaussian smearing of 0.25 eV. Each energy is a single point on 25 k-points, at a smearing of 0.15 eV, with a search for lower electronic states, extrapolated to no smearing. In those the program solves a few k-points and interpolates to the rest, which isn't its default, and the search's trials take a coarser mesh. The other cells' meshes are about as dense. The other methods are such single points on r²SCAN's lowest structures, scaled to their own volume of Mo: PBEsol (360 eV, lengths × 0.9932) and RPBE (360 eV, lengths × 1.008). Neighbours are an element's atoms up to 1.25 times as far as its nearest. A segregation energy is a form's energy less that of the guest's lowest form in the perfect crystal, so a negative one means that the boundary binds it. Whether the guest would dissolve or precipitate isn't tested.", "known_errors": "In our tests on 14 cases in metals, twice the area moved the lowest segregation energy by 0.04 eV on average (6% of the mean size, and at most 0.20 eV), and the change in the work of separation by 0.05 eV on average (5% of the mean size, and at most 0.39 eV). Harder searches on other potentials found a form over 0.05 eV lower, in the bulk or at the boundary, in none of 40 random cases, and on the faces in 1 of 40.", "lab_check": "This sort missed its lab check, of segregation energies in metals. Differences between guests' enthalpies in one metal were off by 0.43 eV, or 139% of their measured size. The median of three of our higher-energy boundaries stood for a polycrystal. Ours is the lowest site's energy at 0 K, while a measurement is made hot, and averages over many sites.", "clean_boundary": {"method": "r²SCAN", "crystal": "bcc", "sigma": 17, "disorientation_deg": 28.07, "energy_J_m2": 2.053, "excess_volume_A": 0.22, "work_of_separation_J_m2": 4.55, "roomiest_hole_radius_A": 2.0, "roomiest_hole_radius_in_the_bulk_A": 1.76, "repeat_in_coincidence_cells": 1, "found_by": "A search of 2,924 trials on interatomic potentials, ranked by the learned PET-MAD, varied the grains' slide, the boundary's number of atoms and its repeat, at the crystal's composition. r²SCAN relaxed the lowest candidates, and this is the lowest of those that ended soundly, or the simplest that ties with it."}, "in_the_perfect_crystal": [{"form": "in place of Mo", "r²SCAN": {"site_without_the_guest": {"neighbours": "14 Mo at a mean 2.91 Å", "Voronoi_volume_A3": 15.6}, "guest_to_neighbours_A": {"Mo": [2.78, 2.78, 2.78, 2.78, 2.78, 2.78, 2.78, 2.78, 3.1, 3.1, 3.1, 3.1, 3.1, 3.11]}, "guest_Voronoi_volume_A3": 16.1, "largest_move_of_the_host_A": 0.05, "guest_Bader_charge_e": -0.88}}], "at_the_boundary": [{"form": "in place of Mo, 0.5 Å from the plane", "such_places_per_nm2": 6.91, "r²SCAN": {"site_without_the_guest": {"neighbours": "8 Mo at a mean 2.73 Å", "Voronoi_volume_A3": 15.9}, "guest_to_neighbours_A": {"Mo": [2.52, 2.52, 2.73, 2.73, 2.85, 2.86, 2.94, 2.98, 3.03, 3.05, 3.06]}, "guest_Voronoi_volume_A3": 16.3, "largest_move_of_the_host_A": 0.32, "guest_Bader_charge_e": -0.97, "segregation_energy_eV": -1.24}}, {"form": "in place of Mo, 1.9 Å from the plane", "such_places_per_nm2": 6.91, "r²SCAN": {"site_without_the_guest": {"neighbours": "14 Mo at a mean 2.96 Å", "Voronoi_volume_A3": 16.7}, "guest_to_neighbours_A": {"Mo": [2.71, 2.72, 2.79, 2.81, 2.81, 2.9, 2.93, 2.99, 3.08, 3.08, 3.15, 3.22, 3.35, 3.38]}, "guest_Voronoi_volume_A3": 17.4, "largest_move_of_the_host_A": 0.26, "guest_Bader_charge_e": -0.79, "segregation_energy_eV": -0.87}}, {"form": "in place of Mo, 0.7 Å from the plane (the roomiest site)", "such_places_per_nm2": 6.91, "r²SCAN": {"site_without_the_guest": {"neighbours": "13 Mo at a mean 2.99 Å", "Voronoi_volume_A3": 17.6}, "guest_to_neighbours_A": {"Mo": [2.71, 2.74, 2.78, 2.79, 2.84, 2.87, 2.92, 3.0, 3.02, 3.21, 3.26, 3.26, 3.36]}, "guest_Voronoi_volume_A3": 17.6, "largest_move_of_the_host_A": 0.2, "guest_Bader_charge_e": -0.78, "segregation_energy_eV": -0.8}}, {"form": "in place of Mo, 1.6 Å from the plane (the tightest site)", "such_places_per_nm2": 6.91, "r²SCAN": {"site_without_the_guest": {"neighbours": "8 Mo at a mean 2.71 Å", "Voronoi_volume_A3": 15.4}, "guest_off_that_site_A": 0.37, "guest_to_neighbours_A": {"Mo": [2.52, 2.54, 2.72, 2.74, 2.85, 2.86, 2.87, 2.9, 2.96, 3.13]}, "guest_Voronoi_volume_A3": 16.3, "largest_move_of_the_host_A": 0.67, "guest_Bader_charge_e": -0.97, "segregation_energy_eV": -0.79}}, {"form": "in place of Mo, 3.0 Å from the plane", "such_places_per_nm2": 6.91, "r²SCAN": {"site_without_the_guest": {"neighbours": "14 Mo at a mean 2.93 Å", "Voronoi_volume_A3": 16.2}, "guest_to_neighbours_A": {"Mo": [2.72, 2.76, 2.82, 2.82, 2.87, 2.89, 2.9, 2.91, 2.94, 3.11, 3.13, 3.15, 3.3, 3.31]}, "guest_Voronoi_volume_A3": 17.2, "largest_move_of_the_host_A": 0.44, "guest_Bader_charge_e": -0.82, "segregation_energy_eV": -0.73}}, {"form": "in place of Mo, 2.6 Å from the plane", "such_places_per_nm2": 6.91, "r²SCAN": {"site_without_the_guest": {"neighbours": "12 Mo at a mean 2.85 Å", "Voronoi_volume_A3": 15.5}, "guest_to_neighbours_A": {"Mo": [2.54, 2.59, 2.62, 2.68, 2.75, 2.8, 2.9, 2.92, 3.02, 3.04, 3.07]}, "guest_Voronoi_volume_A3": 15.7, "largest_move_of_the_host_A": 0.44, "guest_Bader_charge_e": -0.97, "segregation_energy_eV": -0.36}}], "lowest_form": {"segregation_energy_eV": {"r²SCAN": -1.24, "PBEsol": -1.12, "RPBE": -1.11}, "agreement": "The methods agree on the sign. In r²SCAN, PBEsol and RPBE the boundary binds the guest. They span 0.13 eV, or 10% of the largest."}, "cohesion": {"method": "The cell is parted at the weakest cut that was found for the clean boundary (others may be as weak) by 13 Å of vacuum, with a dipole correction, and relaxed. The change in the work of separation is the guest's energy on the faces less that in its lowest form at the boundary (Rice and Wang's measure), so a positive one strengthens it and a negative one embrittles it. This is ideal brittle parting, with no plasticity, and it matters only as far as the guest gathers there. r²SCAN relaxed 3 of the potential's forms on the faces.", "lab_check": "This sort passed its lab check, of the sign of a guest's effect on cohesion in metals. Most of those measurements are loose, and the size of the change is unchecked.", "with_the_guest_in_its_lowest_form_on_or_just_under_either_face": {"form": "in place of Mo, in the outermost plane of a face", "r²SCAN": {"site_without_the_guest": {"neighbours": "7 Mo at a mean 2.79 Å"}, "guest_to_neighbours_A": {"Mo": [2.68, 2.68, 2.77, 2.77, 3.01, 3.11, 3.11, 3.12]}, "largest_move_of_the_host_A": 0.1, "guest_Bader_charge_e": -0.72, "change_in_work_function_eV": 0.03, "segregation_energy_eV": -2.0}, "change_in_work_of_separation_eV_per_guest": {"r²SCAN": -0.76, "PBEsol": -0.77, "RPBE": -0.88}, "at_this_coverage": {"r²SCAN": {"J_m2": -0.14, "percent_of_the_clean_work": -3.1}}, "agreement": "The methods agree on the sign. In r²SCAN, PBEsol and RPBE it lowers the work of separation of the boundary. They span 0.12 eV, or 14% of the largest."}, "with_the_guest_left_where_that_cut_finds_it": "the same form"}, "structure": {"about": "The lowest form at the boundary, relaxed in r²SCAN, in Å, from the guest outwards. The boundary is normal to z.", "cell": [[9.452, 0.0, 0.0], [4.726, 9.186, 0.0], [0.0, 0.0, 26.369]], "atoms": "Pd 0.00 0.00 0.00; Mo -1.34 0.40 2.10; Mo 1.29 0.56 -2.09; Mo 1.61 -2.19 0.13; Mo -1.69 -2.14 -0.16; Mo 1.85 0.39 2.13; Mo -1.89 0.54 -2.08; Mo 0.58 2.58 1.30; Mo -0.32 -1.62 -2.48; Mo -0.53 2.66 -1.33; Mo 0.29 -1.76 2.48; Mo 3.06 0.08 0.00; Mo -3.21 0.12 0.01; Mo -2.58 2.59 1.31; Mo 2.63 2.69 -1.38; Mo 2.81 -1.62 -2.50; Mo -2.85 -1.76 2.48; Mo 0.34 0.93 4.15; Mo -0.37 1.10 -4.15; Mo -0.58 -4.34 -1.07; Mo -3.48 -1.64 -2.50; Mo 0.60 -4.44 1.06; Mo 3.45 -1.78 2.50; Mo 3.73 2.58 1.28; Mo -1.15 3.08 3.61; Mo 4.43 0.54 -2.05; Mo -4.48 0.37 2.10; Mo 1.19 -1.07 -4.70; Mo 1.15 -3.74 -3.10; Mo 1.15 3.24 -3.63; Mo -1.22 -1.25 4.70; Mo -2.79 0.94 4.16; Mo 1.99 3.07 3.60; Mo 2.78 1.11 -4.17; Mo -1.15 -3.92 3.12; Mo -1.96 -1.07 -4.70; Mo -4.77 -2.09 -0.05; Mo -2.56 -4.44 1.07; Mo 1.93 -1.25 4.71; Mo -1.99 3.23 -3.62; Mo -2.00 -3.75 -3.11; Mo 2.00 -3.91 3.11; Mo 3.51 0.94 4.18; Mo -3.54 1.10 -4.16; Mo -3.72 -4.35 -1.07; Mo -0.40 -3.21 -5.24; Mo 0.38 -3.40 5.23; Mo 4.31 3.24 -3.62; Mo 5.78 2.70 -1.37; Mo -4.36 -1.25 4.70; Mo -4.30 -3.92 3.11; Mo -1.20 1.46 6.32; Mo 1.19 1.66 -6.33; Mo 2.75 -3.21 -5.25; Mo 1.95 1.46 6.32; Mo 0.38 3.61 5.77; Mo -1.96 1.65 -6.33; Mo -2.77 -3.40 5.23; Mo -0.39 -0.51 -6.85; Mo 0.37 -0.71 6.85; Mo -0.40 3.81 -5.77; Mo 5.14 3.06 3.60; Mo -5.11 -1.07 -4.70; Mo -5.15 -3.75 -3.10; Mo -3.55 -3.21 -5.25; Mo -5.71 -4.43 1.07; Mo -2.77 3.62 5.77; Mo 2.76 -0.51 -6.86; Mo -2.77 -0.71 6.85; Mo 2.75 3.82 -5.77; Mo 3.54 3.62 5.78; Mo -3.54 -0.50 -6.86; Mo 3.53 -0.71 6.85; Mo 4.33 1.65 -6.33; Mo 1.17 -2.66 -7.41; Mo -1.19 -2.87 7.40; Mo -1.98 -2.66 -7.41; Mo 1.96 -2.87 7.40; Mo -6.86 -4.36 -1.09; Mo 5.10 1.46 6.33; Mo -5.92 -3.40 5.24; Mo 0.38 1.99 8.49; Mo -0.38 2.23 -8.47; Mo -1.19 4.14 7.93; Mo -4.34 -2.87 7.40; Mo 1.20 0.03 -9.00; Mo 5.90 3.81 -5.77; Mo -1.20 -0.18 9.02; Mo 1.17 4.37 -7.95; Mo -2.78 1.99 8.48; Mo 1.96 4.15 7.93; Mo 2.78 2.23 -8.47; Mo -1.95 0.03 -9.00; Mo 1.95 -0.18 9.02; Mo -1.98 4.37 -7.94; Mo -5.13 -2.66 -7.41; Mo 3.53 1.99 8.49; Mo -3.53 2.23 -8.47; Mo 0.41 -2.33 9.55; Mo -0.46 -2.08 -9.61; Mo 4.35 0.03 -9.01; Mo -4.35 -0.18 9.02; Mo 4.33 4.37 -7.95; Mo 2.69 -2.09 -9.61; Mo -2.74 -2.33 9.55; Mo 5.11 4.15 7.93; Mo -3.61 -2.09 -9.61; Mo 1.11 -4.28 -10.07; Mo -1.25 2.53 10.68; Mo -0.25 0.63 -11.04; Mo -1.16 -4.53 10.07; Mo -2.05 -4.28 -10.07; Mo 1.28 2.77 -10.70; Mo 1.90 2.53 10.68; Mo 0.31 0.34 11.14; Mo -1.87 2.77 -10.70; Mo 1.99 -4.53 10.07; Mo 2.90 0.63 -11.04; Mo -5.89 -2.33 9.55; Mo -2.84 0.34 11.14; Mo -3.41 0.63 -11.04; Mo 3.47 0.34 11.14; Mo -4.31 -4.53 10.07; Mo 4.43 2.77 -10.70; Mo -1.08 -1.83 11.77; Mo 5.05 2.53 10.68; Mo 2.07 -1.83 11.77; Mo -5.20 -4.28 -10.07; Mo 0.86 -1.61 -12.00; Mo -2.29 -1.61 -12.00; Mo -4.24 -1.83 11.77; Mo -0.66 -3.81 -12.13; Mo 0.53 -3.96 12.11; Mo 2.49 -3.81 -12.13; Mo -2.62 -3.96 12.11; Mo -3.81 -3.81 -12.13; Mo -5.44 -1.61 -12.00; Mo -1.45 0.78 -13.17; Mo 1.70 0.78 -13.17; Mo 0.08 2.99 13.07; Mo -3.07 2.99 13.07; Mo 3.23 2.99 13.07; Mo -5.77 -3.96 12.11; Mo 4.85 0.78 -13.17"}, "run_times": ["relaxations with the learned potential PET-MAD, which propose the guest's sites, 3 runs (128 to 144 atoms): 81 to 131 s each on 16 vCPUs (AMD EPYC, Intel Xeon).", "r²SCAN relaxation, 13 runs (128 to 144 atoms): 177 to 1,533 s each on 8 vCPUs (AMD EPYC, AMD EPYC 9755, Intel Xeon).", "r²SCAN single point, with a search for lower electronic states, in the DFT code, 3 runs (128 to 144 atoms): 340 to 1,396 s each on 16 vCPUs (AMD EPYC, Intel Xeon).", "PBEsol stresses of the perfect crystal, for its lattice, in the DFT code (1 atoms): 5 s on 16 vCPUs (AMD EPYC).", "PBEsol single point, with a search for lower electronic states, in the DFT code, 2 runs (128 to 144 atoms): 266 to 487 s each on 16 vCPUs (Intel Xeon).", "PBEsol single point, with a search for lower electronic states, in the DFT code (128 atoms): 25 s on one H200.", "RPBE stresses of the perfect crystal, for its lattice, in the DFT code (1 atoms): 4 s on 16 vCPUs (AMD EPYC).", "RPBE single point, with a search for lower electronic states, in the DFT code (128 atoms): 172 s on 16 vCPUs (AMD EPYC).", "RPBE single point, with a search for lower electronic states, in the DFT code (128 atoms): 15 s on one H200.", "r²SCAN single point, with a search for lower electronic states, in the DFT code, 7 runs (144 atoms): 49 to 88 s each on one H100.", "PBEsol single point, with a search for lower electronic states, in the DFT code, 3 runs (144 atoms): 28 to 33 s each on one H100.", "RPBE single point, with a search for lower electronic states, in the DFT code, 4 runs (144 atoms): 24 to 37 s each on one H100.", "r²SCAN relaxation, in which at least one calculation stopped for want of memory: 581 s on 8 vCPUs (AMD EPYC).", "r²SCAN relaxation (144 atoms): 20 s on one H200.", "r²SCAN relaxation, 4 runs (144 to 145 atoms): 18 to 34 s each on one H100.", "r²SCAN single point, with a search for lower electronic states, in the DFT code (144 atoms): 78 s on one H200."]}